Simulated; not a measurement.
{"property": "how strain changes a point defect's energies", "host": "polar Hf0.5Zr0.5O2 with its cations ordered", "formula": "HfZrO4", "defect": "La on a site of Hf paired with Ta on a site of Hf", "symbol": "La_Hf–Ta_Hf", "method": "Plane-wave PAW DFT, in a supercell of 144 sites with one k-point away from Γ, Gaussian smearing of 0.01 eV and no symmetry, at 0 K and without vibrations, dispersion or spin–orbit coupling. Each charge starts from its own lowest site, structure and spin, which a search of many sites, rebonded shapes and random moves had found in r²SCAN and HSE06, without strain and with an older build. HSE06 relaxed the atoms to 0.005 eV/Å without strain, and to 0.01 at each strain of the series. DD-r²SCAN and r²SCAN each moved the atoms again, without strain. Each method has its own lattice and elastic constants, and its cutoff's middle is 510 eV in HSE06, 570 eV in DD-r²SCAN and 570 eV in r²SCAN. DD-r²SCAN is a dielectric-dependent global hybrid on r²SCAN, whose 20.5% of exact exchange is the inverse of r²SCAN's optical permittivity. Each relaxed cell was searched for lower electronic states, with an open shell's net spin held. A strained one starts from the unstrained structure and magnetic order, so another form may come lower under strain. Dipoles come from the stress less the perfect supercell's, averaged over the defect's own symmetry. Charged formation energies have Kumagai and Oba's correction, with r²SCAN's static permittivity and its slope in the strain. Their dipoles take the band edge's own slope, in place of the program's estimated offset.", "known_error": "Against measurements, and as a share of their mean size, HSE06 missed the volumes of 12 dopants in Si, Ge, GaAs and diamond by 20% on average, the pressure shifts of 16 levels in Si, Ge, GaAs and InP by 19%, and the traceless dipoles of 6 defects in Si and diamond by 26%, with every clear sign right. Most of those levels' shifts are largely the band's own. No other host was checked, and so no oxide or nitride.", "definitions": "Strain and stress are positive in tension. The conventional cell's a lies along x and its b in the plane of x and y, and tensors are listed as xx, yy, zz, yz, xz and xy. The elastic dipole is minus the formation energy's slope in the strain, with the atoms' chemical potentials fixed. The relaxation volume is that energy's slope in the pressure, where 1 Å³ is 6.24 meV/GPa. It's the crystal's change of volume at a fixed number of sites. An atom's listed neighbours are only its nearest, and may leave out bonds that are over about a tenth longer. A charged defect's values depend on where its electrons go, and have the Fermi level tied to the valence band's top unless they name the conduction band. Where a strain splits either edge, dipoles and slopes take its mean, while the series takes the highest valence state and the lowest conduction one. Under biaxial strain the crystal is a film on the named plane with a free face, and under uniaxial stress a bar along the named direction with free sides, both by linear elasticity. The values hold only for the printed form and its copies under the host's symmetry. Any form on an unlike site or along an unlike bond wasn't strained, though it can lie close in energy and have slopes of the other sign.", "notes": ["At the charge -2: Another spin lay close in the search, so the spin is uncertain.", "By the search it can also take the charge -5, -4, -3, +1 and +2, at which it wasn't strained.", "All the methods share a supercell and k-point that needn't have the host's symmetry. Where an unpaired electron has nearly equal orbitals to choose from, that can pick one or turn the dipole."], "host_crystal": {"space_group": "Pc", "a_b_c_Å": {"HSE06": [5.256, 5.046, 5.072], "DD-r²SCAN": [5.242, 5.034, 5.059], "r²SCAN": [5.265, 5.051, 5.078]}, "β_in_HSE06_degrees": 90.2, "volume_per_atom_Å3": {"HSE06": 11.21, "DD-r²SCAN": 11.13, "r²SCAN": 11.25}, "bulk_modulus_GPa": {"HSE06": 215, "DD-r²SCAN": 227, "r²SCAN": 214}, "elastic_constants_in_HSE06_GPa": {"C11": 370, "C12": 141, "C13": 105, "C22": 415, "C23": 132, "C25": 3, "C33": 406, "C35": 3, "C44": 95, "C46": -2, "C55": 88, "C66": 130}, "band_gap_eV": {"HSE06": 5.63, "DD-r²SCAN": 6.36, "r²SCAN": 4.47}, "gap_under_pressure_meV_per_GPa": {"HSE06": 10.9, "DD-r²SCAN": 13.5, "r²SCAN": 13.0}, "dipole_to_add_per_unit_charge_for_the_conduction_band_in_HSE06_eV": [-0.3, 3.6, 4.3, 0.0, 0.6, 0.0]}, "states": [{"charge": 0, "net_spin_μB": 0, "structure_in_HSE06": {"point_group_within_0.1_Å": "1", "in_words": "One La has 7 O at 2.22 to 2.45 Å and 1 O at 2.96 Å, and lies on a site of Hf, which in the perfect crystal has 7 neighbours at a mean 2.15 Å. One Ta has 1 O at 1.87 Å and 6 O at 2.02 to 2.24 Å, and lies on a site of Hf, which in the perfect crystal has 7 neighbours at a mean 2.15 Å. The host's other largest moves are O by 0.32 Å.", "nearest_atoms_Å": ["La -1.39 -1.32 0.03", "Ta 1.39 1.31 -0.03", "O 0.62 -0.20 -0.79", "O 2.35 2.60 -1.25", "O 1.85 0.31 1.68", "O 0.03 2.24 1.19", "O 3.12 0.36 -0.66", "O 2.60 2.64 1.23", "O -2.26 0.50 -0.89", "O -0.21 2.27 -1.27", "O -2.79 -2.54 1.36", "O -0.69 -0.38 2.10", "O -0.11 -2.84 -1.34", "O -2.99 -2.53 -1.34", "O 0.03 -2.82 1.35", "O -3.31 0.21 1.68"]}, "Bader_charges_and_volumes_in_HSE06": "La +2.19 e and 16.0 Å³; Ta +3.09 e and 8.9 Å³; the perfect host's Hf +2.78 e and 9.7 Å³; the perfect host's O -1.38 e and 11.9 Å³; the perfect host's Zr +2.74 e and 9.8 Å³", "elastic_dipole_eV": {"HSE06": [13.1, 15.6, 14.7, -3.4, 1.5, 0.9], "DD-r²SCAN": [14.0, 16.5, 15.3, -3.5, 1.5, 0.8], "r²SCAN": [13.6, 16.1, 15.1, -3.2, 1.4, 0.7]}, "relaxation_volume_Å3": {"HSE06": 10.7, "DD-r²SCAN": 10.7, "r²SCAN": 11.1}, "slopes_of_the_formation_energy": {"meV_per_%_of_biaxial_strain": {"(0 0 1)": {"HSE06": -201, "DD-r²SCAN": -213, "r²SCAN": -207}}, "meV_per_%_of_strain_under_uniaxial_stress": {"[1 0 0]": {"HSE06": -62, "DD-r²SCAN": -64, "r²SCAN": -62}}}}, {"charge": -1, "net_spin_μB": 1, "structure_in_HSE06": {"point_group_within_0.04_Å": "1", "in_words": "One La has 7 O at 2.22 to 2.46 Å and 1 O at 2.96 Å, and lies on a site of Hf, which in the perfect crystal has 7 neighbours at a mean 2.15 Å. One Ta has 7 O at 1.97 to 2.31 Å, and lies on a site of Hf, which in the perfect crystal has 7 neighbours at a mean 2.15 Å. The host's other largest moves are O by 0.34 Å. The largest moments, in μB, are 0.68 on Ta.", "nearest_atoms_Å": ["La -1.38 -1.30 0.01", "Ta 1.38 1.30 -0.01", "O 0.56 -0.25 -0.91", "O 1.83 0.31 1.70", "O 2.37 2.62 -1.29", "O 3.10 0.31 -0.75", "O -0.07 2.24 1.24", "O -2.30 0.49 -0.92", "O 2.56 2.69 1.25", "O -0.26 2.29 -1.30", "O -2.80 -2.54 1.34", "O -0.71 -0.39 2.11", "O -0.14 -2.86 -1.35", "O -3.00 -2.52 -1.36", "O 0.01 -2.83 1.34", "O -3.33 0.21 1.66"]}, "Bader_charges_and_volumes_in_HSE06": "La +2.18 e and 16.1 Å³; Ta +2.68 e and 10.4 Å³", "elastic_dipole_eV": {"HSE06": [12.5, 20.5, 20.4, -2.5, 1.0, -0.4], "DD-r²SCAN": [14.2, 22.0, 21.8, -2.4, 1.0, -0.5], "r²SCAN": [13.4, 20.8, 20.8, -2.5, 0.9, -0.5]}, "relaxation_volume_Å3": {"HSE06": 13.0, "DD-r²SCAN": 13.5, "r²SCAN": 13.5}, "relaxation_volume_with_the_Fermi_level_at_the_conduction_band_Å3": {"HSE06": 11.2, "DD-r²SCAN": 11.4, "r²SCAN": 11.5}, "slopes_of_the_formation_energy": {"meV_per_%_of_biaxial_strain": {"(0 0 1)": {"HSE06": -211, "DD-r²SCAN": -231, "r²SCAN": -217}}, "meV_per_%_of_strain_under_uniaxial_stress": {"[1 0 0]": {"HSE06": -33, "DD-r²SCAN": -38, "r²SCAN": -35}}}}, {"charge": -2, "net_spin_μB": 0, "structure_in_HSE06": {"point_group_within_0.1_Å": "1", "in_words": "One La has 7 O at 2.29 to 2.49 Å, and lies 0.21 Å from a site of Hf, which in the perfect crystal has 7 neighbours at a mean 2.15 Å. One Ta has 6 O at 1.99 to 2.17 Å and 1 O at 2.50 Å, and lies 0.22 Å from a site of Hf, which in the perfect crystal has 7 neighbours at a mean 2.15 Å. The host's other largest moves are O by 0.75 Å and O by 0.32 Å.", "nearest_atoms_Å": ["Ta -1.17 1.25 0.02", "La 1.16 -1.25 -0.02", "O -0.87 0.21 1.68", "O -0.12 0.11 -1.34", "O -2.31 -0.37 -0.62", "O -0.31 2.62 -1.32", "O -2.74 2.21 1.15", "O -0.26 2.80 1.24", "O -0.25 -2.54 1.30", "O 3.12 -0.33 -0.90", "O 1.85 -0.40 2.04", "O 2.41 -2.87 -1.40", "O -0.44 -2.58 -1.38", "O 2.56 -2.84 1.27", "O -2.96 2.30 -1.38"]}, "Bader_charges_and_volumes_in_HSE06": "La +2.12 e and 16.3 Å³; Ta +2.41 e and 12.1 Å³", "elastic_dipole_eV": {"HSE06": [12.2, 19.0, 24.9, -6.6, -1.9, -0.6], "DD-r²SCAN": [13.5, 20.1, 26.3, -6.8, -2.3, -0.5], "r²SCAN": [12.7, 19.0, 25.4, -6.3, -2.1, -0.5]}, "relaxation_volume_Å3": {"HSE06": 13.8, "DD-r²SCAN": 14.1, "r²SCAN": 14.2}, "relaxation_volume_with_the_Fermi_level_at_the_conduction_band_Å3": {"HSE06": 10.3, "DD-r²SCAN": 9.8, "r²SCAN": 10.0}, "slopes_of_the_formation_energy": {"meV_per_%_of_biaxial_strain": {"(0 0 1)": {"HSE06": -167, "DD-r²SCAN": -177, "r²SCAN": -163}}, "meV_per_%_of_strain_under_uniaxial_stress": {"[1 0 0]": {"HSE06": -27, "DD-r²SCAN": -28, "r²SCAN": -25}}}}], "levels": [{"transition": "(0/-1)", "above_the_valence_band_eV": {"HSE06": 4.85, "DD-r²SCAN": 5.21, "r²SCAN": 4.1}, "growth_of_its_distance_from_the_valence_band_meV_per_GPa": {"HSE06": 14, "DD-r²SCAN": 18, "r²SCAN": 15}, "growth_of_its_distance_from_the_conduction_band_meV_per_GPa": {"HSE06": -3, "DD-r²SCAN": -4, "r²SCAN": -2}}, {"transition": "(-1/-2)", "notes": ["These charges' lowest forms are different centres, on unlike sites, along unlike axes or with their parts exchanged. So this level and its shifts hold only if the defect can move from one to the other."], "above_the_valence_band_eV": {"HSE06": 5.18, "DD-r²SCAN": 5.65, "r²SCAN": 4.28}, "growth_of_its_distance_from_the_valence_band_meV_per_GPa": {"HSE06": 5, "DD-r²SCAN": 4, "r²SCAN": 4}, "growth_of_its_distance_from_the_conduction_band_meV_per_GPa": {"HSE06": 6, "DD-r²SCAN": 10, "r²SCAN": 9}}], "agreement_of_the_methods": "Each of the defect's volumes and slopes has 3 methods. Of the 15 that aren't close to zero, they agree on every sign, and their range is a median 8% of the largest size. They agree on the order of the charges' volumes.", "series_in_HSE06": {"hydrostatic_pressure": {"volume_change_%": [-1.5, 0.0, 1.5], "pressure_GPa": [3.38, 0.0, -3.06], "band_gap_eV": [5.668, 5.627, 5.598], "charge_0": {"change_in_formation_energy_meV": [215, 0, -215], "mean_distance_from_La_to_its_7_nearest_O_Å": [2.361, 2.373, 2.386], "mean_distance_from_Ta_to_its_5_nearest_O_Å": [2.007, 2.008, 2.007]}, "charge_-1": {"change_in_formation_energy_meV": [268, 0, -253], "mean_distance_from_La_to_its_7_nearest_O_Å": [2.362, 2.374, 2.387], "mean_distance_from_Ta_to_its_5_nearest_O_Å": [2.061, 2.066, 2.07]}, "charge_-2": {"change_in_formation_energy_meV": [279, 0, -275], "mean_distance_from_La_to_its_7_nearest_O_Å": [2.381, 2.39, 2.399], "mean_distance_from_Ta_to_its_6_nearest_O_Å": [2.088, 2.092, 2.094]}, "(0/-1)_above_the_valence_band_eV": [4.903, 4.85, 4.811], "(-1/-2)_between_different_centres_above_the_valence_band_eV": [5.19, 5.18, 5.158]}, "biaxial_strain_on_(0 0 1)": {"strain_%": [-2.0, -1.0, 0.0, 1.0, 2.0], "stress_GPa": [-10.21, -4.89, 0.0, 4.36, 8.01], "volume_change_per_unit_strain": 1.42, "band_gap_eV": [5.648, 5.638, 5.627, 5.625, 5.643], "rise_of_the_valence_top_beyond_its_mean_slope_meV": [0, -1, 0, -4, -19], "charge_0": {"change_in_formation_energy_meV": [391, 199, 0, -203, -415], "mean_distance_from_La_to_its_7_nearest_O_Å": [2.352, 2.362, 2.373, 2.385, 2.398], "mean_distance_from_Ta_to_its_5_nearest_O_Å": [2.005, 2.007, 2.008, 2.006, 1.997]}, "charge_-1": {"change_in_formation_energy_meV": [414, 210, 0, -206, -397], "mean_distance_from_La_to_its_7_nearest_O_Å": [2.354, 2.364, 2.374, 2.386, 2.398], "mean_distance_from_Ta_to_its_5_nearest_O_Å": [2.057, 2.062, 2.066, 2.068, 2.064]}, "charge_-2": {"change_in_formation_energy_meV": [270, 153, 0, -181, -377], "mean_distance_from_La_to_its_7_nearest_O_Å": [2.377, 2.384, 2.39, 2.396, 2.403], "mean_distance_from_Ta_to_its_6_nearest_O_Å": [2.087, 2.09, 2.092, 2.092, 2.094]}, "(0/-1)_above_the_valence_band_eV": [4.873, 4.862, 4.85, 4.848, 4.868], "(-1/-2)_between_different_centres_above_the_valence_band_eV": [5.036, 5.122, 5.18, 5.204, 5.2]}, "uniaxial_stress_along_[1 0 0]": {"strain_%": [-1.0, 0.0, 1.0], "stress_GPa": [-3.24, 0.0, 2.98], "volume_change_per_unit_strain": 0.55, "band_gap_eV": [5.607, 5.627, 5.648], "charge_0": {"change_in_formation_energy_meV": [60, 0, -64], "mean_distance_from_La_to_its_7_nearest_O_Å": [2.369, 2.373, 2.377], "mean_distance_from_Ta_to_its_5_nearest_O_Å": [2.01, 2.008, 2.006]}, "charge_-1": {"change_in_formation_energy_meV": [31, 0, -33], "mean_distance_from_La_to_its_7_nearest_O_Å": [2.37, 2.374, 2.378], "mean_distance_from_Ta_to_its_5_nearest_O_Å": [2.065, 2.066, 2.066]}, "charge_-2": {"change_in_formation_energy_meV": [21, 0, -34], "mean_distance_from_La_to_its_7_nearest_O_Å": [2.386, 2.39, 2.394], "mean_distance_from_Ta_to_its_6_nearest_O_Å": [2.095, 2.092, 2.088]}, "(0/-1)_above_the_valence_band_eV": [4.822, 4.85, 4.881], "(-1/-2)_between_different_centres_above_the_valence_band_eV": [5.17, 5.18, 5.179]}}, "run_times": ["HSE06 relaxation and search for lower states of the perfect supercell, in the DFT code (144 atoms): 38 s on one H100.", "HSE06 relaxation and search for lower states, in the DFT code, 3 runs (144 atoms): 46 to 67 s each on one H100.", "HSE06 relaxations and searches for lower states under strain of the perfect supercell, in the DFT code, 2 runs (144 atoms): 71 to 140 s each on one H200.", "HSE06 relaxations and searches for lower states under strain of the perfect supercell, in the DFT code (144 atoms): 72 s on one H100.", "HSE06 relaxations and searches for lower states under strain, in the DFT code, 3 runs (144 atoms): 292 to 480 s each on one H100.", "DD-r²SCAN relaxation and search for lower states of the perfect supercell, in the DFT code (144 atoms): 51 s on one H100.", "DD-r²SCAN relaxation and search for lower states, in the DFT code, 3 runs (144 atoms): 70 to 129 s each on one H100.", "r²SCAN relaxation and search for lower states of the perfect supercell, in the DFT code (144 atoms): 185 s on 8 vCPUs (AMD EPYC).", "r²SCAN relaxation and search for lower states, in the DFT code, 3 runs (144 atoms): 347 to 715 s each on 8 vCPUs (AMD EPYC 9755)."]}